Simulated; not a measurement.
{"material": "P6₃mc CdS(11-20) on Pn-3m Ag₂O(110)", "family": "junctions of semiconductors and insulators", "design": {"substrate": "Ag2O", "film": "CdS", "fit": 1}, "method": "One abrupt interface between two stoichiometric slabs in vacuum, at 0 K, with the film strained to the substrate. Indices are on the axes of each space group's standard setting. Each crystal was relaxed beforehand in r²SCAN+rVV10 in VASP. The learned potential PET-MAD ranked its faces and endings, and with D3 chose the arrangement, and but for magnetic metals and some other magnets set the film's thinning and inner displacements and each slab's far face, which DFT holds as they are. r²SCAN+rVV10 in our DFT code (PAW, 480 eV, dipole correction) relaxed up to 6 Å on each side of the interface, and the same atoms of each slab alone, for up to three pairs of endings. The values are those of the pair with the highest work of separation less the cost of its two cuts, which is the potential's less what the bare slabs gain in DFT. Band edges are those of the unstrained bulk crystals in HSE06, plus any spin–orbit shift from r²SCAN in VASP, lined up by the atoms' potentials in each slab's middle, and followed to the interface along any field there.", "check_against_measurements": {"summary": "The valence offsets were compared with published measurements on 103 pairs, whatever face was measured, and the conduction offsets on 40, many of them derived from measured gaps. They were 0.91 and 0.93 eV off (root mean square). Half of the valence offsets were within 0.38 eV, but 19 missed by over 1 eV, and the worst by 3.9 eV. Sorted afterwards, those with a face that is said to be made neutral by a partly filled plane, or with a warning of a field, did no better than predicting no change, and those with a gap of over 6 eV were about 1.2 eV off. The work and the dipole are unchecked. About a fifth of the library was added after this comparison: most of its magnets, ordered alloys and semimetals, every crystal of over 24 atoms, and those with Pr, Nd or a noble gas.", "properties": {"valence offset": {"bar": "missed, with a mean error in a change of 0.92 eV, against a bar of 0.35 and 1.76 for predicting no change", "least_change_taken_as_resolved": "0.95 eV"}, "conduction offset": {"bar": "missed, with a mean error in a change of 0.70 eV, against a bar of 0.35 and 1.42 for predicting no change", "least_change_taken_as_resolved": "0.95 eV"}}}, "warnings": ["Nothing tests how far the two crystals would react in time, or whether this interface could be grown. Other faces, endings or oxygen contents can give very different values."], "caution": "Some of these results are doubtful; see the notes after them.", "substrate": {"formula": "Ag2O", "space_group": "Pn-3m", "lattice_lengths_A": [4.729, 4.729, 4.729], "face": "(110)", "cells_in_the_ending": 1, "outer_planes_before_relaxing": "Ag, Ag₂O₂ at 1.7 Å (the cut goes through a plane of Ag₂, and leaves it partly filled, with Ag)", "on_the_relaxed_bare_face": "each element's outermost atom lies at a depth of 0.0 Å for Ag and 0.3 Å for O", "hse06_gap_eV": 1.03, "r2scan_rvv10_gap_without_spin_orbit_coupling_eV": 0.24, "spin_orbit_coupling_included": true, "bare_ionisation_energy_eV": 5.49, "bare_electron_affinity_eV": 4.46}, "film": {"formula": "CdS", "space_group": "P6_3mc", "lattice_lengths_A": [4.149, 4.149, 6.761], "face": "(11-20)", "cells_in_the_ending": 1, "outer_planes_before_relaxing": "Cd₂S₂, Cd₂S₂ at 2.1 Å", "on_the_relaxed_bare_face": "each element's outermost atom lies at a depth of 0.0 Å for S and 0.6 Å for Cd", "note": "The lattice lengths are the unstrained crystal's, and the bare levels the strained film's.", "hse06_gap_eV": 2.19, "r2scan_rvv10_gap_without_spin_orbit_coupling_eV": 1.59, "spin_orbit_coupling_included": true, "bare_ionisation_energy_eV": 6.64, "bare_electron_affinity_eV": 4.45}, "fit": "2 cells of CdS(11-20) on 3 of Ag₂O(110), with [0001] along [1-10], in 94.9 Å² and 198 atoms; the film is strained by −1.1% and −1.3% in the plane and +1.6% along its normal", "values": {"valence_offset_eV": -0.22, "conduction_offset_eV": 0.94, "work_of_separation_J_per_m2": 0.99, "shortest_distance_across_A": 2.26, "interface_dipole_eV": 0.94, "alignment": "straddling (type I), with the lower conduction edge in Ag₂O and the higher valence edge in Ag₂O"}, "standard_errors": {}, "definitions": {"valence_offset_eV": "The film's valence edge less the substrate's.", "conduction_offset_eV": "The film's conduction edge less the substrate's.", "work_of_separation_J_per_m2": "The energy to part the interface into two relaxed slabs, with the film still strained.", "shortest_distance_across_A": "The shortest distance between an atom of the substrate and one of the film.", "interface_dipole_eV": "How far joining raises the film's levels against the substrate's, from where a common vacuum level puts them."}, "search": ["the learned potential PET-MAD, with D3's dispersion, relaxed 32 placings, and has a work of separation of 0.95 J/m² for this one", "Ag₂O ends, before relaxing and in one cell of its face, in Ag, Ag₂O₂ at 1.7 Å (the cut goes through a plane of Ag₂, and leaves it partly filled, with Ag)", "CdS ends, before relaxing and in one cell of its face, in Cd₂S₂, Cd₂S₂ at 2.1 Å"], "other_endings": [], "bonding": "shortest distance across 2.26 Å (Cd–O, the film's atom first); contacts within 1.17 times their covalent radii and 0.7 Å of both atoms' shortest: Cd–O 5.3 per nm² at 2.26–2.45 Å, S–Ag 4.2 per nm² at 2.34–2.73 Å, Cd–Ag 2.1 per nm² at 3.03–3.20 Å", "structure": {"cell_A": [[0.0, 6.687, 0.0], [-14.186, 0.0, 0.0], [0.0, 0.0, 53.76]], "symbols": "Ag Ag Ag O O Ag Ag Ag Ag O O Ag Ag Ag Ag O O Ag Ag Ag Ag O O Ag Ag Ag Ag O O Ag Ag Ag Ag O O Ag Ag Ag Ag O O Ag Ag Ag Ag O O Ag Ag Ag Ag O O Ag Ag Ag Ag O O Ag Ag Ag Ag O O Ag Ag Ag Ag O O Ag Ag Ag Ag O O Ag Ag Ag Ag O O Ag Ag Ag Ag O O Ag Ag Ag Ag O O Ag Ag Ag Ag O O Ag Ag Ag Ag O O Ag Ag Ag Ag O O Ag Ag Ag Ag O O Ag Ag Ag Ag O O Ag Cd Cd S S Cd Cd S S Cd Cd S S Cd Cd S S Cd Cd S S Cd Cd S S Cd Cd S S Cd Cd S S Cd Cd S S Cd Cd S S Cd Cd S S Cd Cd S S Cd Cd S S Cd Cd S S Cd Cd S S Cd Cd S S Cd Cd S S Cd Cd S S", "substrate_atoms": 126, "positions_from_the_learned_potential_A": [[-7.31, 0.01, 6.89], [-5.61, 1.83, 7.84], [-5.6, 4.88, 7.82], [-9.36, 0.02, 7.56], [-6.93, 3.36, 7.65], [-8.11, 3.36, 9.3], [-8.45, 0.01, 9.47], [-5.87, 5.02, 11.01], [-5.86, 1.69, 11.01], [-9.37, 3.36, 10.95], [-7.08, 0.01, 11.04], [-8.28, 0.0, 12.69], [-8.28, 3.34, 12.69], [-5.91, 1.67, 14.36], [-5.91, 5.02, 14.36], [-9.46, 0.0, 14.36], [-7.09, 3.34, 14.36], [-8.28, 3.34, 16.03], [-8.28, 0.0, 16.03], [-5.91, 5.02, 17.7], [-5.91, 1.67, 17.7], [-9.46, 3.34, 17.7], [-7.09, 0.0, 17.7], [-8.28, 0.0, 19.38], [-8.28, 3.34, 19.38], [-5.91, 1.67, 21.05], [-5.91, 5.02, 21.05], [-9.46, 0.0, 21.05], [-7.09, 3.34, 21.05], [-8.28, 3.34, 22.72], [-8.28, 0.0, 22.72], [-5.87, 5.27, 24.3], [-5.97, 1.94, 24.38], [-9.43, 3.03, 24.41], [-7.15, 0.22, 24.42], [-8.54, 6.37, 25.91], [-8.2, 3.54, 25.99], [-5.82, 2.75, 27.47], [-5.86, 5.97, 27.33], [-9.44, 6.02, 27.82], [-7.13, 4.3, 27.57], [-8.15, 1.41, 27.98], [-2.58, 0.01, 6.89], [-0.88, 1.83, 7.84], [-0.87, 4.88, 7.82], [-4.64, 0.02, 7.56], [-2.2, 3.36, 7.65], [-3.38, 3.36, 9.3], [-3.72, 0.01, 9.47], [-1.14, 5.02, 11.01], [-1.14, 1.69, 11.01], [-4.64, 3.36, 10.95], [-2.35, 0.01, 11.04], [-3.55, 0.0, 12.69], [-3.55, 3.34, 12.69], [-1.18, 1.67, 14.36], [-1.18, 5.02, 14.36], [-4.73, 0.0, 14.36], [-2.36, 3.34, 14.36], [-3.55, 3.34, 16.03], [-3.55, 0.0, 16.03], [-1.18, 5.02, 17.7], [-1.18, 1.67, 17.7], [-4.73, 3.34, 17.7], [-2.36, 0.0, 17.7], [-3.55, 0.0, 19.38], [-3.55, 3.34, 19.38], [-1.18, 1.67, 21.05], [-1.18, 5.02, 21.05], [-4.73, 0.0, 21.05], [-2.36, 3.34, 21.05], [-3.55, 3.34, 22.72], [-3.55, 0.0, 22.72], [-1.01, 5.16, 24.45], [-1.05, 1.85, 24.21], [-4.65, 3.57, 24.45], [-2.21, 0.14, 24.25], [-3.58, 0.66, 25.71], [-3.68, 4.29, 26.19], [-1.27, 3.21, 27.23], [-1.44, 6.46, 27.4], [-4.7, 1.06, 27.38], [-2.56, 4.8, 27.9], [-3.23, 1.64, 28.77], [-12.04, 0.01, 6.89], [-10.34, 1.83, 7.84], [-10.32, 4.88, 7.82], [-14.09, 0.02, 7.56], [-11.66, 3.36, 7.65], [-12.84, 3.36, 9.3], [-13.18, 0.01, 9.47], [-10.59, 5.02, 11.01], [-10.59, 1.69, 11.01], [-14.1, 3.36, 10.95], [-11.81, 0.01, 11.04], [-13.0, 0.0, 12.69], [-13.0, 3.34, 12.69], [-10.64, 1.67, 14.36], [-10.64, 5.02, 14.36], [0.0, 0.0, 14.36], [-11.82, 3.34, 14.36], [-13.0, 3.34, 16.03], [-13.0, 0.0, 16.03], [-10.64, 5.02, 17.7], [-10.64, 1.67, 17.7], [0.0, 3.34, 17.7], [-11.82, 0.0, 17.7], [-13.0, 0.0, 19.38], [-13.0, 3.34, 19.38], [-10.64, 1.67, 21.05], [-10.64, 5.02, 21.05], [0.0, 0.0, 21.05], [-11.82, 3.34, 21.05], [-13.0, 3.34, 22.72], [-13.0, 0.0, 22.72], [-10.69, 4.69, 24.42], [-10.59, 1.32, 24.42], [-13.99, 3.49, 24.51], [-11.87, 6.38, 24.44], [-13.2, 0.37, 25.88], [-12.63, 3.11, 26.08], [-10.91, 0.85, 27.74], [-10.51, 4.22, 27.81], [-0.15, 1.39, 27.29], [-11.9, 2.67, 28.03], [-13.15, 5.06, 27.89], [-13.79, 1.44, 46.25], [-1.15, 4.79, 46.24], [-13.22, 5.84, 46.87], [-1.72, 2.49, 46.87], [-2.77, 1.78, 44.71], [-12.17, 5.12, 44.71], [-2.67, 5.91, 44.6], [-12.27, 2.56, 44.6], [-13.4, 1.76, 42.48], [-1.54, 5.1, 42.48], [-13.33, 5.9, 42.56], [-1.61, 2.56, 42.56], [-2.73, 1.79, 40.43], [-12.22, 5.13, 40.43], [-2.72, 5.93, 40.43], [-12.22, 2.59, 40.43], [-13.37, 1.79, 38.32], [-1.58, 5.13, 38.32], [-13.36, 5.93, 38.32], [-1.58, 2.59, 38.32], [-2.73, 1.79, 36.21], [-12.22, 5.13, 36.21], [-2.72, 5.93, 36.21], [-12.22, 2.59, 36.21], [-13.25, 1.79, 34.02], [-1.44, 5.16, 34.15], [-13.23, 5.93, 34.04], [-1.45, 2.63, 34.24], [-2.69, 1.77, 32.26], [-12.13, 5.07, 31.88], [-2.78, 5.95, 32.17], [-12.32, 2.55, 31.79], [-13.4, 1.79, 29.46], [-1.87, 5.05, 30.03], [-13.62, 5.99, 30.05], [-1.59, 2.54, 30.17], [-6.69, 1.44, 46.25], [-8.25, 4.79, 46.24], [-6.12, 5.84, 46.87], [-8.82, 2.49, 46.87], [-9.86, 1.78, 44.71], [-5.07, 5.12, 44.71], [-9.77, 5.91, 44.6], [-5.18, 2.56, 44.6], [-6.31, 1.76, 42.48], [-8.63, 5.1, 42.48], [-6.24, 5.9, 42.56], [-8.7, 2.56, 42.56], [-9.83, 1.79, 40.43], [-5.13, 5.13, 40.43], [-9.82, 5.93, 40.43], [-5.12, 2.59, 40.43], [-6.28, 1.79, 38.32], [-8.68, 5.13, 38.32], [-6.27, 5.93, 38.32], [-8.67, 2.59, 38.32], [-9.83, 1.79, 36.21], [-5.13, 5.13, 36.21], [-9.82, 5.93, 36.21], [-5.12, 2.59, 36.21], [-6.42, 1.83, 34.19], [-8.83, 5.16, 33.99], [-6.43, 5.99, 34.24], [-8.8, 2.61, 34.05], [-9.98, 1.7, 31.98], [-5.2, 5.25, 32.21], [-9.74, 5.89, 31.74], [-5.05, 2.72, 32.25], [-6.44, 1.79, 30.46], [-8.25, 5.16, 29.59], [-5.97, 6.11, 30.0], [-8.72, 2.69, 29.99]], "relaxed_positions_A": [[-7.31, 0.01, 6.89], [-5.61, 1.83, 7.84], [-5.6, 4.88, 7.82], [-9.36, 0.02, 7.56], [-6.93, 3.36, 7.65], [-8.11, 3.36, 9.3], [-8.45, 0.01, 9.47], [-5.87, 5.02, 11.01], [-5.86, 1.69, 11.01], [-9.37, 3.36, 10.95], [-7.08, 0.01, 11.04], [-8.28, 0.0, 12.69], [-8.28, 3.34, 12.69], [-5.91, 1.67, 14.36], [-5.91, 5.02, 14.36], [-9.46, 0.0, 14.36], [-7.09, 3.34, 14.36], [-8.28, 3.34, 16.03], [-8.28, 0.0, 16.03], [-5.91, 5.02, 17.7], [-5.91, 1.67, 17.7], [-9.46, 3.34, 17.7], [-7.09, 0.0, 17.7], [-8.28, 0.0, 19.38], [-8.28, 3.34, 19.38], [-5.91, 1.67, 21.05], [-5.91, 5.02, 21.05], [-9.46, 0.0, 21.05], [-7.09, 3.34, 21.05], [-8.28, 3.34, 22.72], [-8.28, 0.0, 22.72], [-5.89, 5.23, 24.29], [-5.99, 1.92, 24.38], [-9.44, 3.03, 24.39], [-7.17, 0.19, 24.42], [-8.54, 6.37, 25.95], [-8.2, 3.52, 25.98], [-5.81, 2.76, 27.44], [-5.86, 5.99, 27.28], [-9.46, 6.02, 27.84], [-7.13, 4.31, 27.56], [-8.14, 1.44, 27.98], [-2.58, 0.01, 6.89], [-0.88, 1.83, 7.84], [-0.87, 4.88, 7.82], [-4.64, 0.02, 7.56], [-2.2, 3.36, 7.65], [-3.38, 3.36, 9.3], [-3.72, 0.01, 9.47], [-1.14, 5.02, 11.01], [-1.14, 1.69, 11.01], [-4.64, 3.36, 10.95], [-2.35, 0.01, 11.04], [-3.55, 0.0, 12.69], [-3.55, 3.34, 12.69], [-1.18, 1.67, 14.36], [-1.18, 5.02, 14.36], [-4.73, 0.0, 14.36], [-2.36, 3.34, 14.36], [-3.55, 3.34, 16.03], [-3.55, 0.0, 16.03], [-1.18, 5.02, 17.7], [-1.18, 1.67, 17.7], [-4.73, 3.34, 17.7], [-2.36, 0.0, 17.7], [-3.55, 0.0, 19.38], [-3.55, 3.34, 19.38], [-1.18, 1.67, 21.05], [-1.18, 5.02, 21.05], [-4.73, 0.0, 21.05], [-2.36, 3.34, 21.05], [-3.55, 3.34, 22.72], [-3.55, 0.0, 22.72], [-1.02, 5.14, 24.45], [-1.05, 1.86, 24.22], [-4.67, 3.55, 24.44], [-2.2, 0.13, 24.24], [-3.59, 0.69, 25.68], [-3.68, 4.3, 26.15], [-1.27, 3.22, 27.18], [-1.44, 6.47, 27.36], [-4.68, 1.08, 27.37], [-2.57, 4.81, 27.86], [-3.23, 1.68, 28.75], [-12.04, 0.01, 6.89], [-10.34, 1.83, 7.84], [-10.32, 4.88, 7.82], [-14.09, 0.02, 7.56], [-11.66, 3.36, 7.65], [-12.84, 3.36, 9.3], [-13.18, 0.01, 9.47], [-10.59, 5.02, 11.01], [-10.59, 1.69, 11.01], [-14.1, 3.36, 10.95], [-11.81, 0.01, 11.04], [-13.0, 0.0, 12.69], [-13.0, 3.34, 12.69], [-10.64, 1.67, 14.36], [-10.64, 5.02, 14.36], [0.0, 0.0, 14.36], [-11.82, 3.34, 14.36], [-13.0, 3.34, 16.03], [-13.0, 0.0, 16.03], [-10.64, 5.02, 17.7], [-10.64, 1.67, 17.7], [0.0, 3.34, 17.7], [-11.82, 0.0, 17.7], [-13.0, 0.0, 19.38], [-13.0, 3.34, 19.38], [-10.64, 1.67, 21.05], [-10.64, 5.02, 21.05], [0.0, 0.0, 21.05], [-11.82, 3.34, 21.05], [-13.0, 3.34, 22.72], [-13.0, 0.0, 22.72], [-10.69, 4.68, 24.42], [-10.6, 1.33, 24.41], [-13.97, 3.48, 24.52], [-11.86, 6.37, 24.42], [-13.2, 0.35, 25.87], [-12.63, 3.1, 26.11], [-10.89, 0.86, 27.72], [-10.54, 4.23, 27.78], [-0.15, 1.4, 27.28], [-11.88, 2.66, 28.06], [-13.18, 5.06, 27.88], [-13.79, 1.45, 46.25], [-1.16, 4.79, 46.24], [-13.22, 5.84, 46.87], [-1.73, 2.5, 46.87], [-2.77, 1.78, 44.71], [-12.17, 5.12, 44.71], [-2.68, 5.91, 44.6], [-12.27, 2.57, 44.6], [-13.4, 1.76, 42.48], [-1.54, 5.1, 42.48], [-13.33, 5.91, 42.56], [-1.61, 2.56, 42.56], [-2.74, 1.79, 40.43], [-12.23, 5.13, 40.43], [-2.73, 5.94, 40.43], [-12.22, 2.59, 40.43], [-13.38, 1.79, 38.32], [-1.59, 5.13, 38.32], [-13.37, 5.94, 38.32], [-1.58, 2.59, 38.32], [-2.74, 1.79, 36.21], [-12.23, 5.13, 36.21], [-2.73, 5.94, 36.21], [-12.22, 2.59, 36.21], [-13.25, 1.79, 34.02], [-1.44, 5.16, 34.17], [-13.22, 5.93, 34.03], [-1.44, 2.63, 34.25], [-2.7, 1.77, 32.29], [-12.12, 5.06, 31.87], [-2.77, 5.96, 32.17], [-12.33, 2.54, 31.77], [-13.44, 1.79, 29.45], [-1.88, 5.07, 30.01], [-13.63, 5.99, 30.05], [-1.6, 2.56, 30.18], [-6.7, 1.45, 46.25], [-8.25, 4.79, 46.24], [-6.13, 5.84, 46.87], [-8.82, 2.5, 46.87], [-9.87, 1.78, 44.71], [-5.08, 5.12, 44.71], [-9.77, 5.91, 44.6], [-5.18, 2.57, 44.6], [-6.31, 1.76, 42.48], [-8.64, 5.1, 42.48], [-6.24, 5.91, 42.56], [-8.71, 2.56, 42.56], [-9.83, 1.79, 40.43], [-5.13, 5.13, 40.43], [-9.82, 5.94, 40.43], [-5.13, 2.59, 40.43], [-6.28, 1.79, 38.32], [-8.68, 5.13, 38.32], [-6.27, 5.94, 38.32], [-8.67, 2.59, 38.32], [-9.83, 1.79, 36.21], [-5.13, 5.13, 36.21], [-9.82, 5.94, 36.21], [-5.13, 2.59, 36.21], [-6.42, 1.84, 34.2], [-8.83, 5.16, 33.99], [-6.44, 6.0, 34.24], [-8.81, 2.61, 34.04], [-9.98, 1.69, 31.97], [-5.19, 5.25, 32.22], [-9.73, 5.88, 31.73], [-5.05, 2.72, 32.25], [-6.4, 1.79, 30.43], [-8.23, 5.15, 29.58], [-5.94, 6.1, 30.0], [-8.69, 2.69, 30.01]], "largest_force_eV_per_A": 0.03}, "notes_on_the_results": {"warnings": ["Ag₂O's bare levels, and so the dipole, are those of its partly filled plane, and may be far from a real surface's. So may the line-up, where the crystals hardly bond.", "The joined cell has rearranged, moving an atom of Ag in Ag₂O by 2.2 Å, and another search could end elsewhere.", "The crystals have begun to react or mix, and the values include that. These atoms have lost at least half of their shortest bonds to their own crystal, and are bonded to the other: 1 Ag of Ag₂O (from O to S).", "Alone, the slab of Ag₂O has rearranged, moving an atom of Ag by 2.2 Å. Its bare levels are that slab's, and the work is measured against it."]}, "run_times": ["structure search with the learned potential PET-MAD and D3 (198 atoms): 396 s on 16 vCPUs (AMD EPYC).", "r²SCAN+rVV10 potentials and edges of a bulk crystal in our DFT code, 2 runs (4 to 6 atoms): 4 to 5 s each on 16 vCPUs (AMD EPYC, Intel Xeon).", "HSE06 band edges of a bulk crystal in our DFT code, 2 runs (4 to 6 atoms): 6 to 23 s each on 16 vCPUs (AMD EPYC, Intel Xeon).", "r²SCAN+rVV10 relaxation of a slab in our DFT code, 3 runs (72 to 198 atoms): 132 to 1,586 s each on 16 vCPUs (Intel Xeon).", "r²SCAN+rVV10 single point of a slab in our DFT code, 3 runs (72 to 198 atoms): 96 to 357 s each on 16 vCPUs (Intel Xeon)."]}